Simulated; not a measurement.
{"reaction": "HfCp2Cl2 + B(OH)(OSiH3)2 → Hf(OB(OSiH3)2)Cp2Cl + HCl", "site": "B(OH)(OSiH3)2 stands for boron's hydroxyl. The surface is silica.", "what": "Exchange. It breaks Hf–Cl and H–O, and makes Hf–O and H–Cl.", "abbreviations": {"Cp": "cyclopentadienyl, C5H5"}, "about": "In area-selective deposition, unwanted growth often starts at a few sites or flaws of the surface that should stay bare. This is one first reaction at such a site, of a precursor, a fragment of one, an inhibitor, a co-reactant or a by-product. The second reactant is a small molecule that stands for one site of a surface, and its other groups only cap the bonds that would go on into the solid. It's free in the gas, so it lacks the solid's stiffness, crowding and neighbouring sites, and a cap that bends round and binds can set a value or a trend. Each molecule is taken as a monomer, though some dimerise, as many of Al's do. The entropies and rates are those of two free molecules, so they don't give a chance of sticking to a surface. The reaction was listed by rule, so the same pair may react faster in another way, and its molecules may never have been made. A complex may be held by a cap, and needn't be the lowest. Formulas show which atoms were joined at the start, and no multiple bonds.", "method": {"program": "PySCF 2.15.1, in Gaussian basis sets with density fitting. Elements beyond Kr have scalar-relativistic core potentials, and lighter ones no relativity.", "search": "The learned potential OrbMol-v2 searched each molecule's shapes, conformers and spins. It sought the path from random guesses with the bonds half made, and by drawing the free molecules together, and followed each saddle down on both sides. Isomers of one complex are taken to interconvert freely.", "structures": "The lowest few forms of each molecule and the lowest path's saddles were relaxed in ωB97X-D3(BJ), in def2-TZVP with def2-SVP on C and H. So were that path's intermediates, and the reactants' complex and the deepest one where the potential binds them by over 34 kJ/mol, in one whole spin. That functional also gave the harmonic vibrations (by finite differences), the dipoles, the Mayer bond orders and the Hirshfeld charges, whose free atoms are spherical, spin-restricted Hartree–Fock ones.", "energies": "Single points on those structures in def2-TZVPD, with no counterpoise correction. ωB97M-V is the main method, and each molecule has the spin that is lowest in it. Open shells are unrestricted, and so is a singlet saddle, pair's complex or molecule with a partly filled d shell, where ωB97X-D3(BJ) finds that lower. Those states were tested for stability only in that functional, from which the others start. The d⁰ molecules of Cr, Ru and Os were tested too, unless a doubt says otherwise, but are taken as open shells only where all four functionals prefer that by 8 kJ/mol or more, since exact exchange favours it. Other singlet molecules are restricted and untested. r²SCAN has no exact exchange, and usually puts barriers too low. Spin–orbit coupling is left out, but for the levels of free O, OH and halogen atoms, which are from separate first-order PBE0 runs in our DFT code.", "thermal_terms": "Ideal gases at 1 bar, of rigid rotors with unscaled harmonic vibrations, each in one conformer. The entropy of modes under about 100 cm⁻¹ is damped by Grimme's formula. All the methods share these terms.", "rates": "Transition-state theory from the free reactants over each saddle, with Eckart's tunnelling. That is in series with their meeting, as hard spheres 5 Å across, and with the products' parting, by detailed balance with such a meeting (or for a single product, with its falling apart at kT/h). They're forward rates, in the limit of high pressure, with any complex in a steady state. An error of 10 kJ/mol changes one eightfold at 300 °C. The shared entropies' error can be tenfold too, and isn't in the spread."}, "known_errors": ["Against measurements on small molecules, ωB97M-V missed three of our five marks. Its reaction enthalpies are off by 7 kJ/mol on average (8%) in 27 cases with no transition metal, which passed, and by 20 (24%) in 14 with one, which missed. Its 16 rates of abstraction are off threefold on average, which passed. Its 12 other rates are off twentyfold, and their changes between like cases by 106%, which missed. The worst are its only two of transition metals: Ti(NMe2)4 with NH3 is ten million times too slow, for no known reason, and Fe(CO)4 with H2, which changes spin, 20,000 times too fast. Its 20 activation energies are off by 7 kJ/mol (42%), which missed. In that order CCSD(T), which lacks that Ti case, is off by 6%, 16%, elevenfold, eightfold and 21%. Four more cases have no calculated rate. Nearly all the rates are of silanes and germanes, and none is of Mo, W, Ru, Rh or Ir, nor of an exchange between centres, a silylation, an addition to an oxo or a transfer of O.", "In 47 random cases with a rate, most of them small, a separate search from other random starts gave one over ten times higher in 1 (2%), by 300,000 times, and over ten times lower in 2.", "DFT refines only the potential's lowest saddle for a stage, unless that fails. ", "No site's model was checked against a measurement on a surface. So a small difference between two sites may be chance."], "molecules": {"HfCp2Cl2": {"spin": "singlet", "reacting_bonds": ["Hf–Cl 2.41 Å, order 1.03"], "charges_e": ["Hf +0.51"], "dipole_D": 4.73, "symmetry_number": 2}, "B(OH)(OSiH3)2": {"spin": "singlet", "reacting_bonds": ["H–O 0.96 Å, order 0.91"], "dipole_D": 0.68, "symmetry_number": 1}, "Hf(OB(OSiH3)2)Cp2Cl": {"spin": "singlet", "reacting_bonds": ["Hf–O 1.98 Å, order 0.88"], "charges_e": ["Hf +0.59"], "dipole_D": 3.81, "symmetry_number": 1}, "HCl": {"spin": "singlet", "reacting_bonds": ["H–Cl 1.28 Å, order 0.99"], "dipole_D": 1.26, "symmetry_number": 1}}, "reaction_enthalpy_at_298_K_kJ_mol": {"ωB97M-V": 17.1, "PW6B95-D3(BJ)": 20.9, "PBE0-D3(BJ)": 23.8, "r²SCAN-D4": 19.3, "range": "6.7 kJ/mol, 33% of their mean size", "signs": "agree"}, "of_which_zero_point_kJ_mol": -13.1, "reaction_entropy_at_298_K_J_mol_K": -33.5, "ωB97M-V_reaction_free_energy_at_1_bar_kJ_mol": {"100 °C": 30.4, "200 °C": 34.9, "300 °C": 39.4, "400 °C": 44.0}, "paths": [{"whole_spin": "singlet", "tries": 224, "path": "The lowest found. A lower one may exist.", "stages": [{"imaginary_mode_cm-1": "174i", "enthalpy_over_the_free_reactants_at_298_K_kJ_mol": {"ωB97M-V": 18.5, "PW6B95-D3(BJ)": 18.8, "PBE0-D3(BJ)": 19.6, "r²SCAN-D4": 16.9, "range": "2.7 kJ/mol, 15% of their mean size", "signs": "agree"}, "of_which_zero_point_kJ_mol": -7.4, "entropy_at_298_K_J_mol_K": -210.2, "parting": ["Hf–Cl 3.33 Å, order 0.38", "H–O 1.15 Å, order 0.46"], "forming": ["Hf–O 2.15 Å, order 0.52", "H–Cl 1.60 Å, order 0.48"], "charge_on_the_first_reactants_atoms_e": 0.07, "structure_Å": "Hf 0.00 0.00 0.00; C -1.56 0.06 1.91; H -2.48 -0.50 1.82; C -1.38 1.42 1.52; H -2.13 2.04 1.04; C -0.03 1.77 1.77; H 0.43 2.73 1.53; C 0.62 0.65 2.34; H 1.67 0.60 2.63; C -0.32 -0.40 2.44; H -0.14 -1.38 2.87; C 1.24 -2.12 -0.49; H 2.27 -2.20 -0.15; C 0.08 -2.49 0.24; H 0.07 -2.95 1.22; C -1.06 -2.17 -0.55; H -2.10 -2.30 -0.27; C -0.59 -1.63 -1.78; H -1.23 -1.26 -2.58; C 0.82 -1.59 -1.74; H 1.47 -1.19 -2.51; Cl -3.12 0.42 -1.08; Cl 2.23 0.92 -0.34; O -0.63 1.42 -1.49; H -1.75 1.16 -1.42; B -0.30 2.76 -1.60; O 0.72 3.17 -2.39; Si 1.81 2.43 -3.39; H 1.50 0.99 -3.55; H 3.18 2.63 -2.86; H 1.69 3.10 -4.71; O -1.04 3.68 -0.91; Si -0.87 5.33 -0.94; H 0.46 5.70 -0.39; H -1.02 5.84 -2.32; H -1.94 5.87 -0.07"}], "lowest_complexes_found": [{"what": "the reactants' complex", "enthalpy_over_the_free_reactants_at_298_K_kJ_mol": {"ωB97M-V": -32.0, "PW6B95-D3(BJ)": -30.6, "PBE0-D3(BJ)": -31.6, "r²SCAN-D4": -28.9, "range": "3.1 kJ/mol, 10% of their mean size", "signs": "agree"}, "entropy_at_298_K_J_mol_K": -173.9, "parting": ["Hf–Cl 2.44 Å, order 0.94", "H–O 0.97 Å, order 0.85"], "forming": ["Hf–O 3.94 Å, order 0.04", "H–Cl 2.30 Å, order 0.08"], "charge_on_the_first_reactants_atoms_e": 0.06}]}], "rates": {"°C": [100, 200, 300, 400], "log10_rate_constant_cm3_per_molecule_and_s": {"ωB97M-V": [-20.1, -19.4, -19.0, -18.6], "PW6B95-D3(BJ)": [-20.1, -19.5, -19.0, -18.7], "PBE0-D3(BJ)": [-20.2, -19.5, -19.1, -18.7], "r²SCAN-D4": [-19.8, -19.2, -18.8, -18.5], "range": [0.4, 0.3, 0.3, 0.2]}, "ωB97M-V_log10_chance_per_collision": [-10.4, -9.8, -9.4, -9.1], "ωB97M-V_limited_at_300_°C_by": "a saddle", "ωB97M-V_tunnelling_factor_at_the_highest_saddle": [1.0, 1.0, 1.0, 1.0]}, "run_times": ["search over shapes, conformers and spins, with the learned potential OrbMol-v2, 3 runs (2 to 23 atoms): 10 to 182 s each on 4 vCPUs (AMD EPYC).", "ωB97X-D3(BJ) relaxations and vibrations, and single points in four functionals, in PySCF (23 atoms): 2,091 s on 16 vCPUs (AMD EPYC).", "ωB97X-D3(BJ) relaxations and vibrations, and single points in four functionals, in PySCF (13 atoms): 347 s on 8 vCPUs (AMD EPYC).", "search over shapes, conformers and spins, with the learned potential OrbMol-v2 (34 atoms): 480 s on 16 vCPUs (AMD EPYC).", "ωB97X-D3(BJ) relaxations and vibrations, and single points in four functionals, in PySCF (34 atoms): 6,576 s on 32 vCPUs (AMD EPYC).", "ωB97X-D3(BJ) relaxations and vibrations, and single points in four functionals, in PySCF (2 atoms): 8 s on 4 vCPUs (AMD EPYC).", "search for a reaction's path, with the learned potential OrbMol-v2, 2 runs (36 atoms): 2,314 to 3,213 s each on 16 vCPUs (AMD EPYC).", "ωB97X-D3(BJ) saddle search and vibrations, and single points in four functionals, in PySCF (36 atoms): 9,047 s on 32 vCPUs (Intel Xeon).", "ωB97X-D3(BJ) relaxation of a complex, its vibrations, and single points in four functionals, in PySCF (36 atoms): 9,939 s on 32 vCPUs (AMD EPYC)."]}